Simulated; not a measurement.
{"material": "C2/c GdNbO₄(110) on Pnna BiTaO₄(100)", "family": "junctions of semiconductors and insulators", "design": {"substrate": "BiTaO4", "film": "GdNbO4", "fit": 1}, "method": "One abrupt interface between two stoichiometric slabs in vacuum, at 0 K, with the film strained to the substrate. Indices are on the axes of each space group's standard setting. Each crystal was relaxed beforehand in r²SCAN+rVV10 in VASP. The learned potential PET-MAD ranked its faces and endings, and with D3 chose the arrangement, and but for magnetic metals and some other magnets set the film's thinning and inner displacements and each slab's far face, which DFT holds as they are. r²SCAN+rVV10 in our DFT code (PAW, 480 eV, dipole correction) relaxed up to 6 Å on each side of the interface, and the same atoms of each slab alone, for up to three pairs of endings. The values are those of the pair with the highest work of separation less the cost of its two cuts, which is the potential's less what the bare slabs gain in DFT. Band edges are those of the unstrained bulk crystals in HSE06, plus any spin–orbit shift from r²SCAN in VASP, lined up by the atoms' potentials in each slab's middle, and followed to the interface along any field there.", "check_against_measurements": {"summary": "The valence offsets were compared with published measurements on 103 pairs, whatever face was measured, and the conduction offsets on 40, many of them derived from measured gaps. They were 0.91 and 0.93 eV off (root mean square). Half of the valence offsets were within 0.38 eV, but 19 missed by over 1 eV, and the worst by 3.9 eV. Sorted afterwards, those with a face that is said to be made neutral by a partly filled plane, or with a warning of a field, did no better than predicting no change, and those with a gap of over 6 eV were about 1.2 eV off. The work and the dipole are unchecked. About a fifth of the library was added after this comparison: most of its magnets, ordered alloys and semimetals, every crystal of over 24 atoms, and those with Pr, Nd or a noble gas.", "properties": {"valence offset": {"bar": "missed, with a mean error in a change of 0.92 eV, against a bar of 0.35 and 1.76 for predicting no change", "least_change_taken_as_resolved": "0.95 eV"}, "conduction offset": {"bar": "missed, with a mean error in a change of 0.70 eV, against a bar of 0.35 and 1.42 for predicting no change", "least_change_taken_as_resolved": "0.95 eV"}}}, "known_limit": "Where our DFT code holds a lanthanide's 4f shell in the core, it uses pslibrary's PAW files with an added f projector. That projector was set by agreement with VASP, so a repeat in VASP isn't wholly independent.", "warnings": ["The 4f electrons of Gd are held in the core, as for a trivalent atom, by pslibrary's PAW files with an added f projector that was set by agreement with VASP.", "Nothing tests how far the two crystals would react in time, or whether this interface could be grown. Other faces, endings or oxygen contents can give very different values."], "caution": "Some of these results are doubtful; see the notes after them.", "substrate": {"formula": "BiTaO4", "space_group": "Pnna", "lattice_lengths_A": [5.634, 11.756, 4.963], "face": "(100)", "cells_in_the_ending": 1, "outer_planes_before_relaxing": "TaO₂, O₂ at 0.3 Å, Bi₂ at 0.9 Å, TaO₂ at 1.5 Å", "on_the_relaxed_bare_face": "each element's outermost atom lies at a depth of 0.0 Å for O, 0.3 Å for Bi and 1.2 Å for Ta", "hse06_gap_eV": 4.21, "r2scan_rvv10_gap_without_spin_orbit_coupling_eV": 3.47, "spin_orbit_coupling_included": true, "bare_ionisation_energy_eV": 7.22, "bare_electron_affinity_eV": 3.0}, "film": {"formula": "GdNbO4", "space_group": "C2/c", "lattice_lengths_A": [7.089, 11.015, 5.095], "face": "(110)", "cells_in_the_ending": 1, "outer_planes_before_relaxing": "GdO, O at 0.5 Å, O at 0.8 Å, NbO at 1.4 Å", "on_the_relaxed_bare_face": "each element's outermost atom lies at a depth of 0.0 Å for O, 0.5 Å for Gd and 1.4 Å for Nb", "note": "The lattice lengths are the unstrained crystal's, and the bare levels the strained film's.", "hse06_gap_eV": 5.19, "r2scan_rvv10_gap_without_spin_orbit_coupling_eV": 4.12, "spin_orbit_coupling_included": true, "bare_ionisation_energy_eV": 6.08, "bare_electron_affinity_eV": 0.9}, "fit": "2 cells of GdNbO₄(110) on 1 of BiTaO₄(100), with [001] along [001], in 58.3 Å² and 180 atoms; the film is strained by −1.5% and −4.9% in the plane and +2.8% along its normal", "values": {"valence_offset_eV": 0.15, "conduction_offset_eV": 1.12, "work_of_separation_J_per_m2": 1.37, "shortest_distance_across_A": 2.33, "interface_dipole_eV": -0.98, "alignment": "between types I and II, as the two valence edges are nearly level"}, "standard_errors": {}, "definitions": {"valence_offset_eV": "The film's valence edge less the substrate's.", "conduction_offset_eV": "The film's conduction edge less the substrate's.", "work_of_separation_J_per_m2": "The energy to part the interface into two relaxed slabs, with the film still strained.", "shortest_distance_across_A": "The shortest distance between an atom of the substrate and one of the film.", "interface_dipole_eV": "How far joining raises the film's levels against the substrate's, from where a common vacuum level puts them."}, "search": ["the learned potential PET-MAD, with D3's dispersion, relaxed 32 placings, and has a work of separation of 1.41 J/m² for this one", "BiTaO₄ ends, before relaxing and in one cell of its face, in TaO₂, O₂ at 0.3 Å, Bi₂ at 0.9 Å, TaO₂ at 1.5 Å", "GdNbO₄ ends, before relaxing and in one cell of its face, in GdO, O at 0.5 Å, O at 0.8 Å, NbO at 1.4 Å", "the potential has no spin, and was given Y in place of Gd"], "other_endings": [], "bonding": "shortest distance across 2.33 Å (Gd–O, the film's atom first); contacts within 1.17 times their covalent radii and 0.7 Å of both atoms' shortest: Gd–O 6.9 per nm² at 2.33–2.57 Å, O–Bi 3.4 per nm² at 2.33–2.45 Å", "structure": {"cell_A": [[4.963, 0.0, 0.0], [0.0, 11.756, 0.0], [0.0, 0.0, 53.76]], "symbols": "O O Ta O O Bi Bi O O Ta O O O O Ta O O Bi Bi O O Ta O O O O Ta O O Bi Bi O O Ta O O O O Ta O O Bi Bi O O Ta O O O O Ta O O Bi Bi O O Ta O O O O Ta O O Bi Bi O O Ta O O O O Ta O O Bi Bi O O Ta O O Gd O O O Nb O O Nb O O O Gd Gd O O O Nb O O Nb O O O Gd Gd O O O Nb O O Nb O O O Gd Gd O O O Nb O O Nb O O O Gd Gd O O O Nb O O Nb O O O Gd Gd O O O Nb O O Nb O O O Gd Gd O O O Nb O O Nb O O O Gd Gd O O O Nb O O Nb O O O Gd", "substrate_atoms": 84, "positions_from_the_learned_potential_A": [[4.55, 1.93, 7.64], [3.05, 4.44, 7.36], [3.67, 3.33, 8.59], [4.88, 7.75, 8.21], [2.48, 9.23, 7.8], [0.82, 0.43, 8.42], [1.3, 6.19, 8.17], [0.25, 4.28, 9.33], [2.23, 2.09, 9.16], [3.59, 8.85, 9.12], [4.4, 10.72, 9.37], [2.64, 7.0, 9.58], [0.16, 1.38, 10.32], [2.69, 4.28, 10.26], [1.31, 2.99, 10.81], [4.8, 8.19, 10.89], [2.45, 9.46, 10.72], [3.79, 11.65, 11.34], [3.65, 6.03, 11.31], [0.05, 3.65, 12.02], [2.46, 2.19, 12.04], [1.2, 8.8, 12.0], [0.46, 10.65, 12.25], [2.0, 6.99, 12.28], [4.52, 1.14, 13.28], [2.92, 4.73, 13.28], [3.72, 2.94, 13.55], [0.04, 8.17, 13.58], [2.45, 9.46, 13.58], [1.12, 0.0, 14.19], [1.36, 5.88, 14.19], [0.04, 3.58, 14.81], [2.45, 2.29, 14.81], [3.72, 8.82, 14.84], [4.52, 10.61, 15.11], [2.92, 7.02, 15.11], [0.44, 1.14, 16.09], [2.04, 4.73, 16.09], [1.24, 2.94, 16.37], [4.93, 8.17, 16.4], [2.52, 9.46, 16.4], [3.84, 0.0, 17.01], [3.6, 5.88, 17.01], [4.93, 3.58, 17.63], [2.52, 2.29, 17.63], [1.24, 8.82, 17.65], [0.44, 10.61, 17.93], [2.04, 7.02, 17.93], [4.52, 1.14, 18.91], [2.92, 4.73, 18.91], [3.72, 2.94, 19.18], [0.04, 8.17, 19.21], [2.45, 9.46, 19.21], [1.12, 0.0, 19.83], [1.36, 5.88, 19.83], [0.04, 3.58, 20.44], [2.45, 2.29, 20.44], [3.72, 8.82, 20.47], [4.52, 10.61, 20.74], [2.92, 7.02, 20.74], [0.46, 1.11, 21.8], [2.01, 4.76, 21.8], [1.26, 2.94, 21.99], [0.1, 8.11, 21.9], [2.49, 9.58, 21.99], [3.79, 0.01, 22.69], [3.71, 5.77, 22.74], [4.95, 3.51, 23.27], [2.52, 2.28, 23.26], [1.26, 8.75, 23.19], [0.17, 10.33, 23.73], [2.68, 7.47, 23.66], [4.28, 0.95, 24.74], [3.01, 4.77, 24.55], [3.74, 2.91, 24.78], [0.2, 7.51, 24.46], [2.35, 9.71, 24.86], [0.79, 11.24, 25.74], [1.66, 4.89, 26.53], [0.1, 3.36, 26.07], [2.58, 2.86, 26.29], [3.65, 8.32, 25.29], [4.8, 9.44, 26.33], [2.78, 7.37, 26.56], [2.97, 2.11, 45.89], [1.88, 9.65, 46.4], [3.9, 0.09, 45.73], [1.45, 0.59, 45.38], [2.74, 10.53, 45.03], [1.61, 3.34, 44.71], [4.04, 2.19, 44.06], [0.29, 0.75, 43.89], [1.62, 10.69, 43.44], [4.09, 11.29, 43.01], [1.39, 1.45, 42.58], [2.61, 3.36, 42.56], [2.57, 11.69, 41.32], [3.79, 1.82, 41.33], [1.09, 3.74, 40.85], [1.06, 10.2, 40.55], [4.93, 2.43, 40.02], [1.18, 1.06, 39.78], [3.66, 0.01, 39.26], [4.89, 10.4, 39.02], [3.8, 2.63, 38.49], [1.29, 3.22, 38.2], [1.04, 11.01, 37.67], [2.3, 1.13, 37.69], [4.72, 3.6, 36.43], [3.5, 11.36, 36.45], [0.77, 1.52, 35.94], [3.23, 2.11, 35.63], [4.61, 0.22, 35.1], [0.87, 10.6, 34.86], [0.86, 3.67, 34.35], [2.09, 2.31, 34.11], [3.48, 0.41, 33.57], [0.97, 1.0, 33.28], [3.23, 2.91, 32.78], [1.98, 10.69, 32.8], [4.45, 1.39, 31.54], [0.68, 3.3, 31.58], [0.5, 11.09, 31.06], [2.97, 11.66, 30.8], [4.24, 9.84, 30.28], [3.04, 2.56, 30.01], [0.57, 1.51, 29.42], [1.87, 0.12, 29.2], [3.05, 9.97, 28.86], [0.68, 10.7, 28.33], [2.9, 0.71, 27.83], [4.1, 2.61, 28.02], [0.49, 7.99, 45.89], [4.36, 3.77, 46.4], [1.42, 5.96, 45.73], [3.93, 6.46, 45.38], [0.26, 4.65, 45.03], [4.09, 9.22, 44.71], [1.56, 8.07, 44.06], [2.77, 6.62, 43.89], [4.1, 4.82, 43.44], [1.61, 5.41, 43.01], [3.88, 7.33, 42.58], [0.13, 9.23, 42.56], [0.09, 5.81, 41.32], [1.31, 7.7, 41.33], [3.57, 9.61, 40.85], [3.54, 4.32, 40.55], [2.45, 8.31, 40.02], [3.66, 6.94, 39.78], [1.18, 5.88, 39.26], [2.41, 4.53, 39.02], [1.31, 8.51, 38.49], [3.77, 9.1, 38.2], [3.52, 5.13, 37.67], [4.78, 7.01, 37.69], [2.24, 9.48, 36.43], [1.02, 5.49, 36.45], [3.25, 7.4, 35.94], [0.75, 7.98, 35.63], [2.13, 6.1, 35.1], [3.35, 4.72, 34.86], [3.34, 9.55, 34.35], [4.58, 8.19, 34.11], [1.0, 6.29, 33.57], [3.46, 6.88, 33.28], [0.74, 8.8, 32.78], [4.45, 4.81, 32.8], [1.9, 7.27, 31.54], [3.16, 9.14, 31.61], [2.91, 5.17, 31.06], [0.39, 5.8, 30.74], [1.78, 3.91, 30.23], [0.47, 8.42, 30.0], [2.9, 7.28, 29.44], [4.25, 6.03, 29.19], [0.65, 4.18, 28.71], [3.12, 4.7, 28.32], [0.29, 6.69, 27.8], [1.51, 8.56, 28.06]], "relaxed_positions_A": [[4.55, 1.93, 7.64], [3.05, 4.44, 7.36], [3.67, 3.33, 8.59], [4.88, 7.75, 8.21], [2.48, 9.23, 7.8], [0.82, 0.43, 8.42], [1.3, 6.19, 8.17], [0.25, 4.28, 9.33], [2.23, 2.09, 9.16], [3.59, 8.85, 9.12], [4.4, 10.72, 9.37], [2.64, 7.0, 9.58], [0.16, 1.38, 10.32], [2.69, 4.28, 10.26], [1.31, 2.99, 10.81], [4.8, 8.19, 10.89], [2.45, 9.46, 10.72], [3.79, 11.65, 11.34], [3.65, 6.03, 11.31], [0.05, 3.65, 12.02], [2.46, 2.19, 12.04], [1.2, 8.8, 12.0], [0.46, 10.65, 12.25], [2.0, 6.99, 12.28], [4.52, 1.14, 13.28], [2.92, 4.73, 13.28], [3.72, 2.94, 13.55], [0.04, 8.17, 13.58], [2.45, 9.46, 13.58], [1.12, 0.0, 14.19], [1.36, 5.88, 14.19], [0.04, 3.58, 14.81], [2.45, 2.29, 14.81], [3.72, 8.82, 14.84], [4.52, 10.61, 15.11], [2.92, 7.02, 15.11], [0.44, 1.14, 16.09], [2.04, 4.73, 16.09], [1.24, 2.94, 16.37], [4.93, 8.17, 16.4], [2.52, 9.46, 16.4], [3.84, 0.0, 17.01], [3.6, 5.88, 17.01], [4.93, 3.58, 17.63], [2.52, 2.29, 17.63], [1.24, 8.82, 17.65], [0.44, 10.61, 17.93], [2.04, 7.02, 17.93], [4.52, 1.14, 18.91], [2.92, 4.73, 18.91], [3.72, 2.94, 19.18], [0.04, 8.17, 19.21], [2.45, 9.46, 19.21], [1.12, 0.0, 19.83], [1.36, 5.88, 19.83], [0.04, 3.58, 20.44], [2.45, 2.29, 20.44], [3.72, 8.82, 20.47], [4.52, 10.61, 20.74], [2.92, 7.02, 20.74], [0.46, 1.1, 21.79], [2.01, 4.76, 21.79], [1.25, 2.94, 21.98], [0.1, 8.11, 21.9], [2.49, 9.58, 21.99], [3.78, 0.03, 22.67], [3.71, 5.75, 22.73], [4.94, 3.5, 23.26], [2.52, 2.27, 23.25], [1.27, 8.75, 23.19], [0.17, 10.35, 23.71], [2.69, 7.47, 23.66], [4.27, 0.95, 24.72], [3.0, 4.76, 24.53], [3.7, 2.93, 24.78], [0.22, 7.52, 24.48], [2.34, 9.7, 24.86], [0.76, 11.26, 25.69], [1.63, 4.9, 26.58], [0.07, 3.39, 26.06], [2.55, 2.83, 26.28], [3.65, 8.31, 25.29], [4.76, 9.48, 26.34], [2.8, 7.34, 26.56], [2.99, 2.11, 45.98], [1.9, 9.65, 46.49], [3.92, 0.09, 45.82], [1.47, 0.59, 45.47], [2.76, 10.53, 45.12], [1.63, 3.35, 44.8], [4.06, 2.19, 44.15], [0.31, 0.75, 43.97], [1.64, 10.7, 43.53], [4.11, 11.29, 43.1], [1.41, 1.45, 42.67], [2.63, 3.36, 42.65], [2.59, 11.69, 41.41], [3.81, 1.82, 41.42], [1.1, 3.74, 40.94], [1.08, 10.2, 40.64], [4.95, 2.44, 40.1], [1.2, 1.07, 39.86], [3.68, 0.01, 39.35], [4.91, 10.41, 39.11], [3.81, 2.63, 38.57], [1.31, 3.22, 38.28], [1.06, 11.01, 37.76], [2.32, 1.14, 37.78], [4.74, 3.61, 36.52], [3.52, 11.37, 36.53], [0.79, 1.52, 36.03], [3.25, 2.11, 35.72], [4.63, 0.22, 35.19], [0.89, 10.6, 34.95], [0.88, 3.67, 34.43], [2.11, 2.31, 34.2], [3.5, 0.41, 33.66], [0.99, 1.01, 33.37], [3.22, 2.91, 32.84], [2.0, 10.68, 32.86], [4.45, 1.39, 31.6], [0.71, 3.3, 31.62], [0.5, 11.08, 31.12], [2.97, 11.66, 30.83], [4.25, 9.84, 30.3], [3.04, 2.55, 30.04], [0.58, 1.51, 29.48], [1.85, 0.1, 29.25], [3.02, 9.97, 28.9], [0.6, 10.67, 28.46], [2.84, 0.68, 27.84], [4.1, 2.57, 28.04], [0.51, 7.99, 45.98], [4.38, 3.77, 46.49], [1.44, 5.97, 45.82], [3.95, 6.46, 45.47], [0.28, 4.66, 45.12], [4.11, 9.22, 44.8], [1.58, 8.07, 44.15], [2.79, 6.63, 43.97], [4.12, 4.82, 43.53], [1.63, 5.41, 43.1], [3.89, 7.33, 42.67], [0.15, 9.24, 42.65], [0.1, 5.81, 41.41], [1.33, 7.7, 41.42], [3.59, 9.62, 40.94], [3.56, 4.32, 40.64], [2.47, 8.31, 40.1], [3.68, 6.94, 39.86], [1.2, 5.89, 39.35], [2.43, 4.53, 39.11], [1.33, 8.51, 38.57], [3.79, 9.1, 38.28], [3.54, 5.13, 37.76], [4.8, 7.01, 37.78], [2.26, 9.48, 36.52], [1.04, 5.49, 36.53], [3.27, 7.4, 36.03], [0.77, 7.99, 35.72], [2.15, 6.1, 35.19], [3.37, 4.73, 34.95], [3.36, 9.55, 34.43], [4.59, 8.19, 34.2], [1.02, 6.29, 33.66], [3.47, 6.88, 33.37], [0.73, 8.79, 32.84], [4.46, 4.81, 32.86], [1.91, 7.27, 31.59], [3.19, 9.13, 31.64], [2.91, 5.17, 31.09], [0.39, 5.78, 30.76], [1.78, 3.91, 30.26], [0.44, 8.37, 30.01], [2.9, 7.27, 29.44], [4.25, 6.03, 29.21], [0.67, 4.18, 28.71], [3.12, 4.69, 28.36], [0.28, 6.66, 27.79], [1.49, 8.56, 28.04]], "largest_force_eV_per_A": 0.051}, "notes_on_the_results": {"warnings": ["In the slab of GdNbO₄, the elements' potentials have shifted from the bulk's by amounts that differ by 0.29 eV, and their mean places its edges.", "The joined cell has rearranged, moving an atom of Bi in BiTaO₄ by 1.5 Å, and another search could end elsewhere.", "Alone, the slab of BiTaO₄ has rearranged, moving an atom of Bi by 1.5 Å, much as in the joined cell. Its bare levels are that slab's, and the work is measured against it."]}, "run_times": ["structure search with the learned potential PET-MAD and D3 (180 atoms): 679 s on 16 vCPUs (AMD EPYC).", "r²SCAN+rVV10 potentials and edges of a bulk crystal in our DFT code (24 atoms): 6 s on 16 vCPUs (AMD EPYC).", "HSE06 band edges of a bulk crystal in our DFT code (24 atoms): 16 s on 60 vCPUs (AMD EPYC).", "r²SCAN+rVV10 potentials and edges of a bulk crystal in our DFT code (12 atoms): 18 s on 16 vCPUs (AMD EPYC).", "HSE06 band edges of a bulk crystal in our DFT code (12 atoms): 48 s on 16 vCPUs (AMD EPYC).", "r²SCAN+rVV10 relaxation of a slab in our DFT code, 2 runs (96 to 180 atoms): 293 to 3,274 s each on 16 vCPUs (AMD EPYC, Intel Xeon).", "r²SCAN+rVV10 single point of a slab in our DFT code, 2 runs (96 to 180 atoms): 92 to 614 s each on 16 vCPUs (AMD EPYC).", "r²SCAN+rVV10 relaxation of a slab in our DFT code (84 atoms): 59 s on 16 vCPUs (AMD EPYC).", "r²SCAN+rVV10 single point of a slab in our DFT code (84 atoms): 39 s on 16 vCPUs (Intel Xeon)."]}